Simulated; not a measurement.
{"material": "Pnma GdScO₃(100) on Fd-3m La₂Zr₂O₇(110)", "family": "junctions of semiconductors and insulators", "design": {"substrate": "La2Zr2O7", "film": "GdScO3", "fit": 1}, "method": "One abrupt interface between two stoichiometric slabs in vacuum, at 0 K, with the film strained to the substrate. Indices are on the axes of each space group's standard setting. Each crystal was relaxed beforehand in r²SCAN+rVV10 in VASP. The learned potential PET-MAD ranked its faces and endings, and with D3 chose the arrangement, and but for magnetic metals and some other magnets set the film's thinning and inner displacements and each slab's far face, which DFT holds as they are. r²SCAN+rVV10 in our DFT code (PAW, 480 eV, dipole correction) relaxed up to 6 Å on each side of the interface, and the same atoms of each slab alone, for up to three pairs of endings. The values are those of the pair with the highest work of separation less the cost of its two cuts, which is the potential's less what the bare slabs gain in DFT. Band edges are those of the unstrained bulk crystals in HSE06, plus any spin–orbit shift from r²SCAN in VASP, lined up by the atoms' potentials in each slab's middle, and followed to the interface along any field there.", "check_against_measurements": {"summary": "The valence offsets were compared with published measurements on 103 pairs, whatever face was measured, and the conduction offsets on 40, many of them derived from measured gaps. They were 0.91 and 0.93 eV off (root mean square). Half of the valence offsets were within 0.38 eV, but 19 missed by over 1 eV, and the worst by 3.9 eV. Sorted afterwards, those with a face that is said to be made neutral by a partly filled plane, or with a warning of a field, did no better than predicting no change, and those with a gap of over 6 eV were about 1.2 eV off. The work and the dipole are unchecked. About a fifth of the library was added after this comparison: most of its magnets, ordered alloys and semimetals, every crystal of over 24 atoms, and those with Pr, Nd or a noble gas.", "properties": {"valence offset": {"bar": "missed, with a mean error in a change of 0.92 eV, against a bar of 0.35 and 1.76 for predicting no change", "least_change_taken_as_resolved": "0.95 eV"}, "conduction offset": {"bar": "missed, with a mean error in a change of 0.70 eV, against a bar of 0.35 and 1.42 for predicting no change", "least_change_taken_as_resolved": "0.95 eV"}}}, "known_limit": "Where our DFT code holds a lanthanide's 4f shell in the core, it uses pslibrary's PAW files with an added f projector. That projector was set by agreement with VASP, so a repeat in VASP isn't wholly independent. Our DFT code often warns that a k-mesh, which is shifted off Γ, lacks the crystal's symmetry. For 107 bulk crystals with that warning, the HSE06 gaps were within 0.1 eV of VASP's. Its effect on the slabs is untested.", "warnings": ["The 4f electrons of Gd are held in the core, as for a trivalent atom, by pslibrary's PAW files with an added f projector that was set by agreement with VASP.", "Nothing tests how far the two crystals would react in time, or whether this interface could be grown. Other faces, endings or oxygen contents can give very different values."], "caution": "Some of these results are doubtful; see the notes after them.", "substrate": {"formula": "La2Zr2O7", "space_group": "Fd-3m", "lattice_lengths_A": [10.784, 10.784, 10.784], "face": "(110)", "cells_in_the_ending": 1, "outer_planes_before_relaxing": "O₂, LaZr at 0.3 Å, O₂ at 0.7 Å, La₂Zr₂O₆ at 2.2 Å (the cut goes through a plane of O₄, and leaves it partly filled, with O₂)", "on_the_relaxed_bare_face": "each element's outermost atom lies at a depth of 0.0 Å for O, 0.2 Å for La and 0.3 Å for Zr", "hse06_gap_eV": 5.55, "r2scan_rvv10_gap_without_spin_orbit_coupling_eV": 4.49, "spin_orbit_coupling_included": true, "bare_ionisation_energy_eV": 6.64, "bare_electron_affinity_eV": 1.1}, "film": {"formula": "GdScO3", "space_group": "Pnma", "lattice_lengths_A": [5.74, 7.91, 5.451], "face": "(100)", "cells_in_the_ending": 1, "outer_planes_before_relaxing": "O₂, GdO at 0.8 Å, Sc₂O at 1.2 Å, Gd at 1.5 Å", "on_the_relaxed_bare_face": "each element's outermost atom lies at a depth of 0.0 Å for O, 0.6 Å for Gd and 0.9 Å for Sc", "note": "The lattice lengths are the unstrained crystal's, and the bare levels the strained film's.", "hse06_gap_eV": 6.28, "r2scan_rvv10_gap_without_spin_orbit_coupling_eV": 5.03, "spin_orbit_coupling_included": true, "bare_ionisation_energy_eV": 7.14, "bare_electron_affinity_eV": 0.86}, "fit": "2 cells of GdScO₃(100) on 1 of La₂Zr₂O₇(110), with [010] along [1-10], in 82.2 Å² and 250 atoms; the film is strained by −1.1% and −3.6% in the plane and +1.8% along its normal", "values": {"valence_offset_eV": -0.39, "conduction_offset_eV": 0.34, "work_of_separation_J_per_m2": 1.18, "shortest_distance_across_A": 2.16, "interface_dipole_eV": 0.11, "alignment": "straddling (type I), with the lower conduction edge in La₂Zr₂O₇ and the higher valence edge in La₂Zr₂O₇"}, "standard_errors": {}, "definitions": {"valence_offset_eV": "The film's valence edge less the substrate's.", "conduction_offset_eV": "The film's conduction edge less the substrate's.", "work_of_separation_J_per_m2": "The energy to part the interface into two relaxed slabs, with the film still strained.", "shortest_distance_across_A": "The shortest distance between an atom of the substrate and one of the film.", "interface_dipole_eV": "How far joining raises the film's levels against the substrate's, from where a common vacuum level puts them."}, "search": ["the learned potential PET-MAD, with D3's dispersion, relaxed 32 placings, and has a work of separation of 1.27 J/m² for this one", "La₂Zr₂O₇ ends, before relaxing and in one cell of its face, in O₂, LaZr at 0.3 Å, O₂ at 0.7 Å, La₂Zr₂O₆ at 2.2 Å (the cut goes through a plane of O₄, and leaves it partly filled, with O₂)", "GdScO₃ ends, before relaxing and in one cell of its face, in O₂, GdO at 0.8 Å, Sc₂O at 1.2 Å, Gd at 1.5 Å", "the potential has no spin, and was given Y in place of Gd"], "other_endings": [], "bonding": "shortest distance across 2.16 Å (Sc–O, the film's atom first); contacts within 1.17 times their covalent radii and 0.7 Å of both atoms' shortest: Sc–O 2.4 per nm² at 2.16 Å, Gd–O 3.6 per nm² at 2.35–2.50 Å, O–La 6.1 per nm² at 2.42–2.81 Å", "structure": {"cell_A": [[7.625, 0.0, 0.0], [0.0, 10.784, 0.0], [0.0, 0.0, 53.76]], "symbols": "O O La Zr O O La La Zr Zr O O O O O O O O O O La La Zr Zr O O O O La La Zr Zr O O O O O O O O O O La La Zr Zr O O O O La La Zr Zr O O O O O O O O O O La La Zr Zr O O O O La La Zr Zr O O O O O O O O O O La La Zr Zr O O O O La La Zr Zr O O O O O O O O La Zr O O O O Gd O Sc Sc O Gd O O O O Gd O Sc Sc O Gd O O O O Gd O Sc Sc O Gd O O O O Gd O Sc Sc O Gd O O O O Gd O Sc Sc O Gd O O O O Gd O Sc Sc O Gd O O O O Gd O Sc Sc O Gd O O O O Gd O Sc Sc O Gd O O O O Gd O Sc Sc O Gd O O O O Gd O Sc Sc O Gd O O O O Gd O Sc Sc O Gd O O O O Gd O Sc Sc O Gd O O O O Gd O Sc Sc O Gd O O O O Gd O Sc Sc O Gd O O", "substrate_atoms": 110, "positions_from_the_learned_potential_A": [[5.93, 8.13, 7.05], [1.7, 8.14, 7.04], [3.81, 9.62, 7.27], [7.62, 9.26, 7.37], [1.49, 0.01, 7.59], [6.13, 0.01, 7.59], [1.93, 6.74, 9.05], [5.7, 6.74, 9.04], [1.81, 1.2, 9.21], [5.82, 1.2, 9.21], [3.81, 8.34, 9.08], [0.0, 5.55, 9.19], [0.0, 2.13, 9.14], [3.81, 0.68, 8.91], [0.0, 8.57, 9.2], [3.81, 5.23, 9.12], [1.6, 10.75, 10.73], [2.25, 2.71, 10.59], [5.37, 2.71, 10.58], [6.03, 10.75, 10.73], [7.62, 4.05, 10.89], [3.81, 9.31, 11.12], [7.62, 9.36, 11.11], [3.81, 4.12, 10.89], [6.03, 8.11, 11.37], [5.38, 5.39, 11.4], [2.24, 5.39, 11.4], [1.6, 8.11, 11.37], [5.72, 1.35, 12.93], [1.91, 1.35, 12.93], [5.72, 6.74, 12.93], [1.91, 6.74, 12.93], [0.0, 2.7, 12.93], [3.81, 0.0, 12.93], [3.81, 7.63, 12.93], [0.0, 5.85, 12.93], [3.81, 3.16, 12.93], [0.0, 10.32, 12.93], [5.39, 5.39, 14.51], [6.05, 8.09, 14.51], [1.58, 8.09, 14.51], [2.23, 5.39, 14.51], [3.81, 9.44, 14.84], [0.0, 4.04, 14.84], [3.81, 4.04, 14.84], [0.0, 9.44, 14.84], [2.23, 2.7, 15.16], [1.58, 0.0, 15.16], [6.05, 0.0, 15.16], [5.39, 2.7, 15.16], [1.91, 6.74, 16.74], [5.72, 6.74, 16.74], [1.91, 1.35, 16.74], [5.72, 1.35, 16.74], [3.81, 8.09, 16.74], [0.0, 5.39, 16.74], [0.0, 2.23, 16.74], [3.81, 0.46, 16.74], [0.0, 8.55, 16.74], [3.81, 4.93, 16.74], [1.58, 0.0, 18.32], [2.23, 2.7, 18.32], [5.39, 2.7, 18.32], [6.05, 0.0, 18.32], [0.0, 4.04, 18.65], [3.81, 9.44, 18.65], [0.0, 9.44, 18.65], [3.81, 4.04, 18.65], [6.05, 8.09, 18.98], [5.39, 5.39, 18.98], [2.23, 5.39, 18.98], [1.58, 8.09, 18.98], [5.72, 1.35, 20.56], [1.91, 1.35, 20.56], [5.72, 6.74, 20.56], [1.91, 6.74, 20.56], [0.0, 2.7, 20.56], [3.81, 0.0, 20.56], [3.81, 7.63, 20.56], [0.0, 5.85, 20.56], [3.81, 3.16, 20.56], [0.0, 10.32, 20.56], [5.38, 5.41, 22.12], [6.05, 8.16, 22.05], [1.57, 8.34, 21.79], [2.27, 5.5, 22.21], [3.82, 9.14, 22.39], [7.6, 4.17, 22.56], [3.81, 4.13, 22.52], [7.59, 9.39, 22.44], [2.15, 2.78, 22.86], [1.55, 0.04, 22.96], [5.91, 0.09, 22.51], [5.4, 2.73, 22.74], [2.12, 6.39, 24.89], [5.67, 6.24, 25.05], [1.77, 1.4, 24.31], [5.77, 1.28, 24.1], [3.92, 7.94, 24.48], [0.06, 5.38, 24.55], [7.51, 2.27, 24.42], [3.81, 1.02, 24.76], [0.53, 8.32, 24.22], [3.89, 4.83, 24.46], [1.0, 0.39, 25.99], [6.16, 10.15, 24.87], [4.14, 9.71, 26.05], [0.15, 9.29, 25.86], [6.55, 7.97, 26.78], [1.67, 8.12, 26.75], [2.16, 7.02, 46.72], [6.26, 7.02, 46.72], [4.21, 6.37, 46.06], [0.4, 4.2, 46.34], [6.24, 3.43, 45.84], [2.19, 3.43, 45.84], [4.21, 8.49, 45.69], [0.4, 6.22, 45.64], [2.8, 5.18, 44.73], [5.62, 5.18, 44.73], [1.83, 7.98, 44.07], [6.6, 7.98, 44.07], [4.21, 3.72, 43.41], [0.4, 5.55, 43.38], [6.14, 6.25, 43.01], [2.29, 6.26, 43.01], [4.21, 6.97, 42.74], [0.4, 8.88, 42.58], [2.81, 4.62, 41.86], [5.62, 4.61, 41.87], [1.82, 7.31, 41.23], [6.62, 7.28, 41.23], [4.21, 6.2, 40.51], [0.39, 4.3, 40.43], [6.12, 3.59, 40.11], [2.31, 3.6, 40.11], [4.22, 8.28, 39.79], [0.4, 6.38, 39.7], [2.8, 5.27, 38.98], [5.62, 5.29, 38.99], [1.81, 7.99, 38.31], [6.61, 7.96, 38.32], [4.21, 3.69, 37.59], [0.41, 5.58, 37.5], [6.12, 6.29, 37.19], [2.31, 6.29, 37.19], [4.2, 6.99, 36.87], [0.4, 8.89, 36.79], [2.8, 4.59, 36.07], [5.63, 4.61, 36.06], [1.82, 7.31, 35.39], [6.62, 7.28, 35.39], [4.21, 6.2, 34.67], [0.39, 4.3, 34.59], [6.12, 3.59, 34.27], [2.31, 3.6, 34.27], [4.22, 8.28, 33.95], [0.4, 6.38, 33.86], [2.8, 5.27, 33.14], [5.62, 5.29, 33.14], [1.8, 7.93, 32.52], [6.62, 7.97, 32.49], [4.21, 3.71, 31.79], [0.4, 5.55, 31.67], [6.12, 6.3, 31.36], [2.3, 6.29, 31.36], [4.21, 6.99, 30.99], [0.44, 8.9, 31.04], [2.8, 4.6, 30.21], [5.63, 4.6, 30.22], [1.77, 7.29, 29.62], [6.65, 7.32, 29.63], [4.17, 6.26, 28.78], [0.39, 4.16, 28.56], [6.02, 3.74, 28.45], [2.41, 3.75, 28.44], [4.19, 8.3, 28.12], [0.38, 6.42, 28.04], [2.51, 5.5, 27.4], [5.79, 5.46, 27.4], [2.16, 1.63, 46.72], [6.26, 1.63, 46.72], [4.21, 0.97, 46.06], [0.4, 9.59, 46.34], [6.24, 8.82, 45.84], [2.19, 8.82, 45.84], [4.21, 3.1, 45.69], [0.4, 0.83, 45.64], [2.8, 10.57, 44.73], [5.62, 10.57, 44.73], [1.83, 2.59, 44.07], [6.6, 2.59, 44.07], [4.21, 9.12, 43.41], [0.4, 0.16, 43.38], [6.14, 0.86, 43.01], [2.29, 0.87, 43.01], [4.21, 1.58, 42.74], [0.4, 3.49, 42.58], [2.81, 10.01, 41.86], [5.62, 10.0, 41.87], [1.82, 1.92, 41.23], [6.62, 1.89, 41.23], [4.21, 0.81, 40.51], [0.39, 9.69, 40.43], [6.12, 8.99, 40.11], [2.31, 8.99, 40.11], [4.22, 2.89, 39.79], [0.4, 0.99, 39.7], [2.8, 10.66, 38.98], [5.62, 10.69, 38.99], [1.81, 2.6, 38.31], [6.61, 2.57, 38.32], [4.21, 9.08, 37.59], [0.41, 0.19, 37.5], [6.12, 0.9, 37.19], [2.31, 0.9, 37.19], [4.2, 1.6, 36.87], [0.4, 3.5, 36.79], [2.8, 9.98, 36.07], [5.63, 10.01, 36.06], [1.82, 1.92, 35.39], [6.62, 1.89, 35.39], [4.21, 0.81, 34.67], [0.39, 9.69, 34.59], [6.12, 8.99, 34.27], [2.31, 8.99, 34.27], [4.22, 2.89, 33.95], [0.4, 0.99, 33.86], [2.8, 10.66, 33.14], [5.62, 10.69, 33.14], [1.81, 2.6, 32.46], [6.6, 2.62, 32.45], [4.2, 9.06, 31.8], [0.39, 0.25, 31.67], [6.11, 0.92, 31.4], [2.32, 0.91, 31.37], [4.21, 1.64, 31.05], [0.4, 3.48, 30.9], [2.67, 9.89, 30.44], [5.59, 10.01, 30.33], [1.84, 1.99, 29.55], [6.58, 1.95, 29.51], [4.34, 0.98, 28.89], [0.39, 9.64, 28.81], [6.05, 9.0, 28.61], [2.35, 8.99, 28.6], [4.21, 2.95, 28.0], [0.48, 0.87, 28.19], [2.83, 10.76, 27.75], [5.86, 10.76, 27.54]], "relaxed_positions_A": [[5.93, 8.13, 7.05], [1.7, 8.14, 7.04], [3.81, 9.62, 7.27], [7.62, 9.26, 7.37], [1.49, 0.01, 7.59], [6.13, 0.01, 7.59], [1.93, 6.74, 9.05], [5.7, 6.74, 9.04], [1.81, 1.2, 9.21], [5.82, 1.2, 9.21], [3.81, 8.34, 9.08], [0.0, 5.55, 9.19], [0.0, 2.13, 9.14], [3.81, 0.68, 8.91], [0.0, 8.57, 9.2], [3.81, 5.23, 9.12], [1.6, 10.75, 10.73], [2.25, 2.71, 10.59], [5.37, 2.71, 10.58], [6.03, 10.75, 10.73], [7.62, 4.05, 10.89], [3.81, 9.31, 11.12], [7.62, 9.36, 11.11], [3.81, 4.12, 10.89], [6.03, 8.11, 11.37], [5.38, 5.39, 11.4], [2.24, 5.39, 11.4], [1.6, 8.11, 11.37], [5.72, 1.35, 12.93], [1.91, 1.35, 12.93], [5.72, 6.74, 12.93], [1.91, 6.74, 12.93], [0.0, 2.7, 12.93], [3.81, 0.0, 12.93], [3.81, 7.63, 12.93], [0.0, 5.85, 12.93], [3.81, 3.16, 12.93], [0.0, 10.32, 12.93], [5.39, 5.39, 14.51], [6.05, 8.09, 14.51], [1.58, 8.09, 14.51], [2.23, 5.39, 14.51], [3.81, 9.44, 14.84], [0.0, 4.04, 14.84], [3.81, 4.04, 14.84], [0.0, 9.44, 14.84], [2.23, 2.7, 15.16], [1.58, 0.0, 15.16], [6.05, 0.0, 15.16], [5.39, 2.7, 15.16], [1.91, 6.74, 16.74], [5.72, 6.74, 16.74], [1.91, 1.35, 16.74], [5.72, 1.35, 16.74], [3.81, 8.09, 16.74], [0.0, 5.39, 16.74], [0.0, 2.23, 16.74], [3.81, 0.46, 16.74], [0.0, 8.55, 16.74], [3.81, 4.93, 16.74], [1.58, 0.0, 18.32], [2.23, 2.7, 18.32], [5.39, 2.7, 18.32], [6.05, 0.0, 18.32], [0.0, 4.04, 18.65], [3.81, 9.44, 18.65], [0.0, 9.44, 18.65], [3.81, 4.04, 18.65], [6.05, 8.09, 18.98], [5.39, 5.39, 18.98], [2.23, 5.39, 18.98], [1.58, 8.09, 18.98], [5.72, 1.35, 20.56], [1.91, 1.35, 20.56], [5.72, 6.74, 20.56], [1.91, 6.74, 20.56], [0.0, 2.7, 20.56], [3.81, 0.0, 20.56], [3.81, 7.63, 20.56], [0.0, 5.85, 20.56], [3.81, 3.16, 20.56], [0.0, 10.32, 20.56], [5.38, 5.41, 22.15], [6.06, 8.16, 22.05], [1.57, 8.31, 21.83], [2.25, 5.49, 22.24], [3.84, 9.17, 22.39], [7.6, 4.16, 22.54], [3.81, 4.12, 22.51], [7.6, 9.38, 22.41], [2.16, 2.77, 22.83], [1.58, 0.01, 22.93], [5.92, 0.07, 22.53], [5.39, 2.72, 22.74], [2.09, 6.41, 24.82], [5.66, 6.25, 25.02], [1.78, 1.39, 24.28], [5.76, 1.27, 24.1], [3.9, 7.97, 24.49], [0.05, 5.37, 24.58], [7.52, 2.26, 24.35], [3.79, 0.99, 24.75], [0.45, 8.32, 24.24], [3.88, 4.85, 24.47], [1.0, 0.38, 25.96], [6.12, 10.19, 24.95], [4.1, 9.72, 26.08], [0.12, 9.29, 25.88], [6.51, 7.99, 26.82], [1.65, 8.13, 26.77], [2.14, 7.03, 46.82], [6.25, 7.03, 46.82], [4.2, 6.38, 46.16], [0.39, 4.21, 46.44], [6.23, 3.44, 45.94], [2.17, 3.44, 45.94], [4.2, 8.5, 45.79], [0.39, 6.23, 45.75], [2.79, 5.19, 44.83], [5.61, 5.19, 44.83], [1.81, 8.0, 44.17], [6.59, 7.99, 44.17], [4.2, 3.73, 43.51], [0.39, 5.56, 43.48], [6.12, 6.26, 43.12], [2.27, 6.27, 43.12], [4.2, 6.98, 42.85], [0.38, 8.89, 42.69], [2.79, 4.63, 41.97], [5.61, 4.62, 41.97], [1.8, 7.32, 41.34], [6.6, 7.29, 41.33], [4.2, 6.21, 40.62], [0.38, 4.31, 40.53], [6.1, 3.6, 40.21], [2.29, 3.61, 40.21], [4.21, 8.29, 39.89], [0.39, 6.39, 39.81], [2.78, 5.28, 39.08], [5.61, 5.31, 39.09], [1.8, 8.0, 38.41], [6.6, 7.97, 38.42], [4.2, 3.7, 37.7], [0.4, 5.59, 37.61], [6.11, 6.3, 37.29], [2.29, 6.3, 37.29], [4.19, 7.0, 36.97], [0.39, 8.9, 36.89], [2.79, 4.6, 36.17], [5.61, 4.63, 36.17], [1.8, 7.32, 35.5], [6.6, 7.29, 35.49], [4.2, 6.21, 34.77], [0.38, 4.31, 34.69], [6.1, 3.6, 34.37], [2.29, 3.61, 34.37], [4.21, 8.29, 34.05], [0.39, 6.39, 33.96], [2.78, 5.28, 33.24], [5.61, 5.31, 33.25], [1.81, 7.95, 32.6], [6.58, 7.97, 32.59], [4.2, 3.73, 31.88], [0.38, 5.58, 31.73], [6.11, 6.31, 31.43], [2.27, 6.31, 31.43], [4.19, 6.97, 31.09], [0.4, 8.91, 31.08], [2.76, 4.62, 30.27], [5.64, 4.62, 30.29], [1.76, 7.3, 29.69], [6.62, 7.33, 29.69], [4.16, 6.27, 28.83], [0.38, 4.09, 28.56], [6.0, 3.75, 28.52], [2.4, 3.77, 28.49], [4.17, 8.35, 28.19], [0.35, 6.42, 28.04], [2.5, 5.5, 27.46], [5.8, 5.46, 27.46], [2.14, 1.64, 46.82], [6.25, 1.64, 46.82], [4.2, 0.99, 46.16], [0.39, 9.6, 46.44], [6.23, 8.83, 45.94], [2.17, 8.83, 45.94], [4.2, 3.11, 45.79], [0.39, 0.84, 45.75], [2.79, 10.58, 44.83], [5.61, 10.58, 44.83], [1.81, 2.6, 44.17], [6.59, 2.6, 44.17], [4.2, 9.13, 43.51], [0.39, 0.17, 43.48], [6.12, 0.87, 43.12], [2.27, 0.88, 43.12], [4.2, 1.59, 42.85], [0.38, 3.5, 42.69], [2.79, 10.02, 41.97], [5.61, 10.01, 41.97], [1.8, 1.93, 41.34], [6.6, 1.9, 41.33], [4.2, 0.82, 40.62], [0.38, 9.7, 40.53], [6.1, 9.0, 40.21], [2.29, 9.0, 40.21], [4.21, 2.9, 39.89], [0.39, 1.0, 39.81], [2.78, 10.67, 39.08], [5.61, 10.7, 39.09], [1.8, 2.61, 38.41], [6.6, 2.58, 38.42], [4.2, 9.09, 37.7], [0.4, 0.2, 37.61], [6.11, 0.91, 37.29], [2.29, 0.91, 37.29], [4.19, 1.61, 36.97], [0.39, 3.51, 36.89], [2.79, 9.99, 36.17], [5.61, 10.02, 36.17], [1.8, 1.93, 35.5], [6.6, 1.9, 35.49], [4.2, 0.82, 34.77], [0.38, 9.7, 34.69], [6.1, 9.0, 34.37], [2.29, 9.0, 34.37], [4.21, 2.9, 34.05], [0.39, 1.0, 33.96], [2.78, 10.67, 33.24], [5.61, 10.7, 33.25], [1.82, 2.62, 32.56], [6.58, 2.63, 32.55], [4.19, 9.07, 31.89], [0.38, 0.28, 31.74], [6.1, 0.94, 31.47], [2.3, 0.92, 31.45], [4.2, 1.62, 31.18], [0.39, 3.48, 30.95], [2.67, 9.93, 30.48], [5.63, 10.0, 30.42], [1.86, 1.99, 29.64], [6.56, 1.97, 29.62], [4.29, 0.98, 28.98], [0.37, 9.64, 28.83], [6.03, 9.02, 28.65], [2.31, 9.0, 28.63], [4.2, 2.97, 28.08], [0.48, 0.9, 28.19], [2.75, 10.78, 27.79], [5.83, 10.79, 27.62]], "largest_force_eV_per_A": 0.038}, "notes_on_the_results": {"warnings": ["La₂Zr₂O₇'s bare levels, and so the dipole, are those of its partly filled plane, and may be far from a real surface's. So may the line-up, where the crystals hardly bond."]}, "run_times": ["structure search with the learned potential PET-MAD and D3 (250 atoms): 1,007 s on 16 vCPUs (AMD EPYC).", "r²SCAN+rVV10 potentials and edges of a bulk crystal in our DFT code (22 atoms): 9 s on 16 vCPUs (AMD EPYC).", "HSE06 band edges of a bulk crystal in our DFT code (22 atoms): 13 s on 60 vCPUs (AMD EPYC).", "r²SCAN+rVV10 potentials and edges of a bulk crystal in our DFT code (20 atoms): 10 s on 16 vCPUs (AMD EPYC).", "HSE06 band edges of a bulk crystal in our DFT code (20 atoms): 62 s on 60 vCPUs (AMD EPYC).", "r²SCAN+rVV10 relaxation of a slab in our DFT code, 3 runs (140 to 250 atoms): 582 to 3,695 s each on 16 vCPUs (AMD EPYC).", "r²SCAN+rVV10 single point of a slab in our DFT code, 2 runs (140 to 250 atoms): 459 to 1,792 s each on 16 vCPUs (AMD EPYC, Intel Xeon).", "r²SCAN+rVV10 relaxation of a slab in our DFT code (110 atoms): 72 s on 16 vCPUs (AMD EPYC).", "r²SCAN+rVV10 single point of a slab in our DFT code (110 atoms): 107 s on 16 vCPUs (AMD EPYC)."]}